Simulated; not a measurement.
{"formula": "NaBr3", "space_group": "Pnma", "property": "band gap", "method": {"name": "HSE06, without phonons or spin–orbit coupling, but for the values that name the coupling", "program": "dft", "known_error": "In our tests on 150 semiconductors to which it gave 1 to 4 eV, HSE06 missed the measured gap by 0.3 eV on average, and was up to about 1 eV too narrow in ionic ones."}, "notes": ["HSE06's band edges were sought on its k-mesh, at points where the ground state's bands lie at or near their edges, and where its own levels pointed to a narrower gap. So a place that symmetry doesn't fix is usually taken from those bands, and is only rough.", "In our tests on 16 gaps under 4 eV, HSE06 with the coupling was 0.2 eV narrower than measured on average, and it can be 1 eV narrower in an ionic crystal.", "Coordinates of k are in the reciprocal axes of the conventional cell."], "structure": {"cell": {"a": 8.82, "b": 5.718, "c": 9.945}, "sites": [["Na", "4c", 0.152, 0.25, 0.0495], ["Br", "4c", 0.1429, 0.25, 0.4456], ["Br", "4c", 0.3778, 0.25, 0.6161], ["Br", "4c", 0.4261, 0.25, 0.2136]], "relaxed_in": "r²SCAN+rVV10", "starting_structure": "a guess, made by putting other elements into another crystal's structure, and relaxing or resizing it with learned potentials"}, "values": {"band_gap_eV": 3.23, "gap_type": "indirect", "valence_top_at": "Γ", "conduction_bottom_at": "zone-boundary point k = (0.5, 0, 0)", "least_direct_gap_eV": 3.27, "least_direct_gap_at": "near k = (0, 0, 0.33)", "band_gap_with_spin_orbit_eV": 3.16}, "ground_state": {"method": "r²SCAN+rVV10", "program": "dft", "energy_above_hull_meV_per_atom": 57, "band_gap_eV": 2.39, "magnetic_order": "none"}, "notes_on_the_results": {"notes": ["The gap with spin–orbit coupling is HSE06's, less the 0.07 eV that the coupling takes from the gap in r²SCAN on this structure."]}, "run_times": {"this_property": ["HSE06 single point with band energies (16 atoms, 24 k-points, bands at 6 k-points): 20 s on 32 vCPUs (Intel Xeon).", "r²SCAN single point, 2 runs (16 atoms): 7 s (24 k-points) and 11 s (90 k-points) on 4 vCPUs (AMD EPYC).", "r²SCAN single point with band energies (16 atoms, 24 k-points, bands at 58 k-points): 15 s on 16 vCPUs (Intel Xeon).", "r²SCAN single point with band energies (16 atoms, 24 k-points, bands at 20 k-points): 22 s on 4 vCPUs (AMD EPYC).", "r²SCAN+SOC single point with band energies (16 atoms, 24 k-points, with a search for the band edges over many further k-points): 22 s on 16 vCPUs (Intel Xeon).", "Together these used 23 vCPU-minutes.", "Of these, the runs added for a study of the band edges with spin–orbit coupling (methods run: r²SCAN, r²SCAN+SOC) used 13 vCPU-minutes.", "A calculation may also rest on runs that weren't added for it."]}}